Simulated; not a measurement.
{"formula": "MgGaF5", "space_group": "P2_12_12_1", "property": "orbital make-up of the electronic states", "method": {"name": "r²SCAN, with Löwdin's projections of the states", "program": "our DFT code", "known_error": "In our tests on 61 crystals, our DFT code and VASP agreed within 0.05 eV on a centre and 1 point on a share nine times in ten, but another choice of orbitals often changes a share by 10 to 60% of itself, and typically moves a centre by 0.1 eV, or by 0.3 for an early metal's d and 0.7 for a metal's p."}, "notes": ["Our DFT code projects the states on free atoms' orbitals, made orthogonal by Löwdin's method, and our own script averages over energy, so counts and shares are approximate.", "A shell's centre is the mean energy of the middle 80% of its filled states, over all its element's atoms, and its marks are the means around their 10% and 90% points. Its count includes its share of the bonds, so a formally empty shell has one too.", "What a shell has below the lowest energy that is counted, as in the 2s bands of N, O and F, is left out, so its count can be short.", "Energies are from the valence-band top, and states are counted down to −12 eV, or −17 for Ga 4s. A shell may have gaps between its marks, so its centre is a mean and needn't be a level. Weight in a distant band can pull a mark far out, and the centre too.", "The shares of the highest filled and the lowest empty state are means over any states that are degenerate with them. Those within 0.3 eV can differ, since a flatter band nearby can outweigh that state.", "The remaining notes are on the crystal's structure and ground state.", "The gap of a halide in r²SCAN is typically 25 to 35% too narrow, by our tests."], "caution": "Some of these results are doubtful; see the notes after them.", "structure": {"cell": {"a": 4.717, "b": 5.383, "c": 12.34}, "sites": [["Mg", "4a", 0.2357, 0.1556, 0.1107], ["Ga", "4a", 0.2381, 0.8481, 0.8912], ["F", "4a", 0.059, 0.8383, 0.0466], ["F", "4a", 0.0705, 0.5498, 0.8636], ["F", "4a", 0.0768, 0.5364, 0.6386], ["F", "4a", 0.0969, 0.1158, 0.2575], ["F", "4a", 0.0948, 0.8577, 0.4519]], "relaxed_in": "r²SCAN", "starting_structure": "a guess, made by putting other elements into another crystal's structure, and relaxing or resizing it with learned potentials"}, "values": {"filled_shells": {"Ga 4s": {"electrons_per_atom": 0.4, "centre_eV": -5.08, "lower_mark_eV": -5.5, "upper_mark_eV": -4.0}, "Ga 4p": {"electrons_per_atom": 0.6, "centre_eV": -3.02, "lower_mark_eV": -4.1, "upper_mark_eV": -1.5}, "F 2p": {"electrons_per_atom": 5.7, "centre_eV": -1.59, "lower_mark_eV": -3.8, "upper_mark_eV": -0.2}}, "shares_within_0.3_eV_of_the_valence_band_top_percent": {"F 2p": 99, "the rest": 1}, "shares_within_0.3_eV_of_the_conduction_band_bottom_percent": {"Ga 4s": 43, "F 2p": 9, "Ga 4p": 3, "the rest": 45}, "shares_of_the_highest_filled_state_percent": {"F 2p": 99, "the rest": 1}, "shares_of_the_lowest_empty_state_percent": {"Ga 4s": 42, "F 2p": 8, "Ga 4p": 1, "the rest": 49}}, "ground_state": {"method": "r²SCAN", "program": "our DFT code", "energy_above_hull_meV_per_atom": 37, "magnetic_order": "none"}, "notes_on_the_results": {"notes": ["The rest of the states lies in shells that aren't named, such as most elements' outer s, or in no orbital, as between the atoms. At the conduction-band bottom it is so large that the named shells are a poor description. Most metals' empty p shells aren't projected on, so their neighbours' counts and shares take in part of that weight."]}, "run_times": {"this_property": ["Our DFT code, r²SCAN single point with density of states (28 atoms, 90 k-points, 660-point k-mesh for the density of states): 54 s on 16 vCPUs (AMD EPYC)."]}}